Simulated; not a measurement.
{"material": "Pm-3m LuPd(110) on Fddd Sc₂Te₃(001)", "family": "metals on semiconductors and insulators", "design": {"substrate": "Sc2Te3", "film": "LuPd", "fit": 1}, "method": "One abrupt interface between two stoichiometric slabs in vacuum, at 0 K, with the film strained to the substrate. Indices are on the axes of each space group's standard setting. Each crystal was relaxed beforehand in r²SCAN+rVV10 in VASP. The learned potential PET-MAD ranked its faces and endings, and with D3 chose the arrangement, and but for magnetic metals and some other magnets set the film's thinning and inner displacements and each slab's far face, which DFT holds as they are. r²SCAN+rVV10 in our DFT code (PAW, 480 eV, dipole correction) relaxed up to 6 Å on each side of the interface, and the same atoms of each slab alone, for up to three pairs of endings. The values are those of the pair with the highest work of separation less the cost of its two cuts, which is the potential's less what the bare slabs gain in DFT. Band edges are those of the unstrained bulk crystals in HSE06, plus any spin–orbit shift from r²SCAN in VASP, lined up by the atoms' potentials in each slab's middle, and followed to the interface along any field there.", "check_against_measurements": {"summary": "The barriers were compared with published measurements on 249 pairs, whatever face was measured and with a pair's two barriers related by its measured gap, and were 0.45 eV off for electrons and 0.53 for holes (root mean square), with the largest misses on wide gaps. Their differences between two substrates under one metal beat predicting none, though for electrons only narrowly without the gaps of over 5 eV, but those between two metals on one substrate didn't: they were 0.44 eV off against 0.38, though 70% of those measured at 0.2 eV or more had the right sign. The works were compared with those of 62 pairs, mostly from liquid drops on ceramics or glass and then raised by 28% (the median by which the solid metals' calculated surface energies exceed their liquids' measured surface tensions), and were 0.76 J/m² too high on average, most of all on nitrides, SiC and diamond, and their differences were worse than predicting none (1.04 against 0.54 J/m²). The dipole is unchecked. Where two metals' barriers were calculated to differ by 0.65 eV or more, the measured difference was typically a third of that, so a ranking of metals is the calculation's, and may not hold in real contacts. The 25 electron barriers that were calculated at 0.6 eV or less, with 1.5 eV or more for holes, were 0.5 eV too low on average. About a fifth of the library was added after this comparison: most of its magnets, ordered alloys and semimetals, every crystal of over 24 atoms, and those with Pr, Nd or a noble gas. Eleven electron barriers with those metals, seven of them Cr's, were then 0.77 eV off, or 0.43 without Cr on BN, which was 2.2 eV too low. Three more were stopped unfinished.", "properties": {"electron barrier": {"bar": "missed, with an error in a change of substrate of 0.63 eV, against a bar of 0.40 and 1.31 for predicting no change", "least_change_taken_as_resolved": "0.65 eV"}, "hole barrier": {"bar": "missed, with an error in a change of substrate of 0.80 eV, against a bar of 0.40 and 1.71 for predicting no change", "least_change_taken_as_resolved": "0.8 eV"}}, "failed": {"a barrier's change between two metals on one substrate": "an error of 0.44 eV, against a bar of 0.40 and 0.38 for predicting no change", "work of separation": "an error in a change of 1.04 J/m², against a bar of 0.45 and 0.54 for predicting no change"}}, "known_limit": "Against measurements of liquid metals on crystals with a gap, this method's works of separation did worse than predicting no change. They are those of ideal, clean faces, and can be many times the measured ones, above all on diamond, SiC and nitrides. Where our DFT code holds a lanthanide's 4f shell in the core, it uses pslibrary's PAW files with an added f projector. That projector was set by agreement with VASP, so a repeat in VASP isn't wholly independent.", "warnings": ["The 4f electrons of Lu are held in the core, as for a trivalent atom, by pslibrary's PAW files with an added f projector that was set by agreement with VASP.", "Nothing tests how far the two crystals would react in time, or whether this interface could be grown. Other faces, endings or oxygen contents can give very different values."], "caution": "Some of these results are doubtful; see the notes after them.", "substrate": {"formula": "Sc2Te3", "space_group": "Fddd", "lattice_lengths_A": [8.261, 11.688, 24.725], "face": "(001)", "cells_in_the_ending": 1, "outer_planes_before_relaxing": "ScTe₂, Sc₂Te₂ at 2.1 Å", "on_the_relaxed_bare_face": "each element's outermost atom lies at a depth of 0.0 Å for Te and 0.5 Å for Sc", "hse06_gap_eV": 0.33, "r2scan_rvv10_gap_without_spin_orbit_coupling_eV": 0.25, "spin_orbit_coupling_included": true, "bare_ionisation_energy_eV": 4.74, "bare_electron_affinity_eV": 4.41}, "film": {"formula": "LuPd", "space_group": "Pm-3m", "lattice_lengths_A": [3.395, 3.395, 3.395], "face": "(110)", "cells_in_the_ending": 1, "outer_planes_before_relaxing": "LuPd, LuPd at 2.4 Å", "on_the_relaxed_bare_face": "each element's outermost atom lies at a depth of 0.0 Å for Lu and 0.3 Å for Pd", "note": "The lattice lengths are the unstrained crystal's, and the bare levels the strained film's.", "bare_work_function_eV": 3.54}, "fit": "6 cells of LuPd(110) on 2 of Sc₂Te₃(001), with [1-12] along [100], in 96.6 Å² and 140 atoms; the film is strained by −0.6% and −0.7% in the plane and +0.9% along its normal", "values": {"electron_barrier_eV": 0.12, "hole_barrier_eV": 0.21, "work_of_separation_J_per_m2": 1.28, "shortest_distance_across_A": 2.9, "interface_dipole_eV": -0.99}, "standard_errors": {"electron_barrier_eV": 0.2, "hole_barrier_eV": 0.2, "interface_dipole_eV": 0.2}, "definitions": {"electron_barrier_eV": "The substrate's conduction edge less the Fermi level.", "hole_barrier_eV": "The Fermi level less the substrate's valence edge.", "work_of_separation_J_per_m2": "The energy to part the interface into two relaxed slabs, with the film still strained.", "shortest_distance_across_A": "The shortest distance between an atom of the substrate and one of the film.", "interface_dipole_eV": "How far joining raises the film's levels against the substrate's, from where a common vacuum level puts them.", "standard_errors": "Rough allowances for tied endings, a field in a slab, charge in r²SCAN's bands or a semimetal's gap on the k-mesh. They aren't statistical, and leave out the method's own error."}, "search": ["the learned potential PET-MAD, with D3's dispersion, relaxed 32 placings, and has a work of separation of 1.41 J/m² for this one", "Sc₂Te₃ ends, before relaxing and in one cell of its face, in ScTe₂, Sc₂Te₂ at 2.1 Å", "LuPd ends, before relaxing and in one cell of its face, in LuPd, LuPd at 2.4 Å"], "other_endings": [], "bonding": "shortest distance across 2.90 Å (Pd–Te, the film's atom first); contacts within 1.17 times their covalent radii and 0.7 Å of both atoms' shortest: Pd–Te 4.1 per nm² at 2.90–2.95 Å, Pd–Sc 4.1 per nm² at 3.03–3.14 Å, Lu–Te 8.3 per nm² at 3.05–3.13 Å, Lu–Sc 2.1 per nm² at 3.16 Å", "structure": {"cell_A": [[-4.768, 6.746, 0.0], [-9.545, -6.746, 0.0], [0.0, 0.0, 48.0]], "symbols": "Te Te Sc Sc Te Te Sc Sc Te Te Te Te Sc Sc Te Te Sc Sc Te Te Te Te Sc Sc Te Te Sc Sc Te Te Te Te Sc Sc Te Te Sc Sc Te Te Te Te Sc Sc Te Te Sc Sc Te Te Te Te Sc Sc Te Te Sc Sc Te Te Te Te Sc Sc Te Te Sc Sc Te Te Te Te Sc Sc Te Te Sc Sc Te Te Lu Pd Lu Pd Lu Pd Lu Pd Lu Pd Lu Pd Lu Pd Lu Pd Lu Pd Lu Pd Lu Pd Lu Pd Lu Pd Lu Pd Lu Pd Lu Pd Lu Pd Lu Pd Lu Pd Lu Pd Lu Pd Lu Pd Lu Pd Lu Pd Lu Pd Lu Pd Lu Pd Lu Pd Lu Pd Lu Pd", "substrate_atoms": 80, "positions_from_the_learned_potential_A": [[-9.68, -1.78, 6.63], [-4.63, 1.78, 6.64], [-11.93, -3.37, 7.18], [-3.58, 0.0, 8.68], [-1.13, 1.58, 8.89], [-13.18, -1.58, 8.89], [-5.96, 3.37, 8.68], [-11.93, -3.37, 10.87], [-4.76, 1.71, 10.8], [-9.55, -1.71, 10.81], [-13.12, -1.69, 12.88], [-1.19, 1.69, 12.88], [-5.96, 3.37, 12.91], [-2.38, 3.37, 14.93], [-9.56, -1.66, 14.94], [-4.75, 1.66, 14.94], [-4.77, 6.75, 14.95], [-5.96, 3.37, 16.97], [-1.19, 1.69, 17.0], [-13.12, -1.69, 17.0], [-4.77, 1.69, 19.06], [-9.54, -1.69, 19.06], [-7.16, 0.0, 19.09], [-8.35, -3.37, 21.11], [-3.56, 5.03, 21.12], [-10.75, -5.03, 21.12], [-10.73, -0.0, 21.13], [-0.0, -0.0, 23.15], [-9.54, -1.69, 23.18], [-4.77, 1.69, 23.18], [-1.21, 1.7, 25.17], [-13.1, -1.71, 25.17], [-10.73, 0.0, 25.22], [-4.77, 6.74, 27.11], [-4.88, 1.85, 27.15], [-9.43, -1.85, 27.16], [-11.92, -3.37, 27.15], [-3.7, 0.4, 29.22], [-3.65, 5.03, 29.23], [-10.66, -5.05, 29.23], [-2.52, -1.78, 6.63], [-11.78, 1.78, 6.64], [-4.77, -3.37, 7.18], [-10.74, 0.0, 8.68], [-8.29, 1.58, 8.89], [-6.03, -1.58, 8.89], [-8.35, -3.37, 8.68], [-4.77, -3.37, 10.87], [-7.15, -5.04, 10.8], [-7.16, 5.04, 10.81], [-5.96, -1.69, 12.88], [-8.35, 1.69, 12.88], [-8.35, -3.37, 12.91], [-4.77, -3.37, 14.93], [-2.4, -1.66, 14.94], [-11.91, 1.66, 14.94], [-7.16, -0.0, 14.95], [-8.35, -3.37, 16.97], [-8.35, 1.69, 17.0], [-5.96, -1.69, 17.0], [-7.16, -5.06, 19.06], [-7.15, 5.06, 19.06], [-0.0, -0.0, 19.09], [-5.96, 3.37, 21.11], [-5.95, -1.71, 21.12], [-8.37, 1.71, 21.12], [-3.58, -0.0, 21.13], [-7.16, 0.0, 23.15], [-2.39, -1.69, 23.18], [-11.93, 1.69, 23.18], [-8.34, 1.69, 25.24], [-5.97, -1.7, 25.24], [-3.59, -0.0, 25.22], [-7.15, -0.0, 27.27], [-11.88, 1.6, 27.46], [-2.44, -1.6, 27.47], [-9.54, 3.37, 27.2], [-10.62, -0.39, 29.21], [-5.87, -1.71, 29.35], [-8.44, 1.69, 29.36], [-8.73, -4.52, 41.37], [-9.52, -1.71, 41.09], [-7.92, -2.27, 38.86], [-10.31, -3.95, 39.01], [-8.72, -4.51, 36.49], [-9.51, -1.7, 36.49], [-7.99, -2.26, 34.13], [-10.3, -3.98, 33.85], [-8.7, -4.51, 31.48], [-9.61, -1.63, 31.83], [-3.95, -1.15, 41.37], [-4.75, 1.66, 41.09], [-3.15, 1.11, 38.86], [-5.54, -0.58, 39.01], [-3.95, -1.13, 36.49], [-4.74, 1.68, 36.49], [-3.12, 1.12, 34.11], [-5.6, -0.59, 34.05], [-4.03, -1.31, 31.85], [-4.66, 1.59, 31.83], [-11.91, -3.4, 41.37], [-12.7, -0.59, 41.09], [-11.1, -1.14, 38.86], [-3.95, 3.92, 39.01], [-11.9, -3.38, 36.49], [-12.69, -0.57, 36.49], [-11.13, -1.15, 34.11], [-3.94, 3.95, 33.85], [-11.9, -3.39, 31.48], [-12.47, -0.51, 31.73], [-7.13, -0.02, 41.37], [-7.93, 2.78, 41.09], [-6.33, 2.23, 38.86], [-8.72, 0.54, 39.01], [-7.13, -0.01, 36.49], [-7.92, 2.8, 36.49], [-6.26, 2.23, 34.14], [-8.64, 0.55, 34.06], [-7.13, -0.01, 31.52], [-7.78, 2.77, 31.94], [-5.54, 4.48, 41.37], [-1.57, 0.54, 41.09], [-14.28, -0.02, 38.86], [-7.13, 5.04, 39.01], [-5.53, 4.49, 36.49], [-1.56, 0.55, 36.49], [-14.29, -0.02, 34.02], [-7.04, 5.01, 34.0], [-5.56, 4.46, 31.5], [-1.79, 0.46, 31.73], [-10.31, 1.1, 41.37], [-6.34, -2.84, 41.09], [-9.51, 3.36, 38.86], [-11.9, 1.67, 39.01], [-10.31, 1.11, 36.49], [-6.33, -2.82, 36.49], [-9.51, 3.36, 34.23], [-7.24, -5.04, 34.0], [-10.22, 1.26, 31.88], [-6.48, -2.82, 31.94]], "relaxed_positions_A": [[-9.68, -1.78, 6.63], [-4.63, 1.78, 6.64], [-11.93, -3.37, 7.18], [-3.58, 0.0, 8.68], [-1.13, 1.58, 8.89], [-13.18, -1.58, 8.89], [-5.96, 3.37, 8.68], [-11.93, -3.37, 10.87], [-4.76, 1.71, 10.8], [-9.55, -1.71, 10.81], [-13.12, -1.69, 12.88], [-1.19, 1.69, 12.88], [-5.96, 3.37, 12.91], [-2.38, 3.37, 14.93], [-9.56, -1.66, 14.94], [-4.75, 1.66, 14.94], [-4.77, 6.75, 14.95], [-5.96, 3.37, 16.97], [-1.19, 1.69, 17.0], [-13.12, -1.69, 17.0], [-4.77, 1.69, 19.06], [-9.54, -1.69, 19.06], [-7.16, 0.0, 19.09], [-8.35, -3.37, 21.11], [-3.56, 5.03, 21.12], [-10.75, -5.03, 21.12], [-10.73, 0.0, 21.13], [0.0, 0.0, 23.15], [-9.54, -1.69, 23.18], [-4.77, 1.69, 23.18], [-1.21, 1.68, 25.17], [-13.1, -1.69, 25.17], [-10.72, 0.0, 25.25], [-4.76, 6.74, 27.15], [-4.87, 1.86, 27.16], [-9.43, -1.86, 27.16], [-11.92, -3.37, 27.15], [-3.69, 0.4, 29.25], [-3.64, 4.99, 29.24], [-10.65, -5.0, 29.23], [-2.52, -1.78, 6.63], [-11.78, 1.78, 6.64], [-4.77, -3.37, 7.18], [-10.74, 0.0, 8.68], [-8.29, 1.58, 8.89], [-6.03, -1.58, 8.89], [-8.35, -3.37, 8.68], [-4.77, -3.37, 10.87], [-7.15, -5.04, 10.8], [-7.16, 5.04, 10.81], [-5.96, -1.69, 12.88], [-8.35, 1.69, 12.88], [-8.35, -3.37, 12.91], [-4.77, -3.37, 14.93], [-2.4, -1.66, 14.94], [-11.91, 1.66, 14.94], [-7.16, 0.0, 14.95], [-8.35, -3.37, 16.97], [-8.35, 1.69, 17.0], [-5.96, -1.69, 17.0], [-7.16, -5.06, 19.06], [-7.15, 5.06, 19.06], [0.0, 0.0, 19.09], [-5.96, 3.37, 21.11], [-5.95, -1.71, 21.12], [-8.37, 1.71, 21.12], [-3.58, 0.0, 21.13], [-7.16, 0.0, 23.15], [-2.39, -1.69, 23.18], [-11.93, 1.69, 23.18], [-8.34, 1.7, 25.23], [-5.97, -1.71, 25.23], [-3.59, -0.0, 25.25], [-7.15, -0.0, 27.27], [-11.86, 1.59, 27.47], [-2.44, -1.59, 27.47], [-9.53, 3.37, 27.23], [-10.61, -0.4, 29.24], [-5.85, -1.65, 29.35], [-8.45, 1.64, 29.35], [-8.73, -4.52, 41.4], [-9.53, -1.71, 41.13], [-7.93, -2.27, 38.89], [-10.32, -3.95, 39.04], [-8.73, -4.51, 36.53], [-9.52, -1.7, 36.53], [-8.0, -2.27, 34.14], [-10.35, -3.97, 33.89], [-8.72, -4.5, 31.55], [-9.61, -1.6, 31.86], [-3.96, -1.15, 41.4], [-4.75, 1.66, 41.13], [-3.16, 1.11, 38.89], [-5.55, -0.58, 39.04], [-3.95, -1.13, 36.53], [-4.75, 1.68, 36.53], [-3.14, 1.1, 34.12], [-5.63, -0.58, 34.1], [-4.03, -1.31, 31.88], [-4.66, 1.58, 31.86], [-11.91, -3.39, 41.4], [-12.71, -0.59, 41.13], [-11.11, -1.14, 38.89], [-3.95, 3.92, 39.04], [-11.91, -3.38, 36.53], [-12.7, -0.57, 36.53], [-11.13, -1.12, 34.12], [-3.92, 3.95, 33.89], [-11.91, -3.38, 31.57], [-12.48, -0.5, 31.75], [-7.14, -0.02, 41.4], [-7.93, 2.78, 41.13], [-6.34, 2.23, 38.89], [-8.73, 0.54, 39.04], [-7.13, -0.01, 36.53], [-7.93, 2.8, 36.53], [-6.27, 2.25, 34.15], [-8.64, 0.56, 34.1], [-7.14, -0.01, 31.59], [-7.79, 2.79, 31.99], [-5.55, 4.48, 41.4], [-1.57, 0.54, 41.13], [-14.29, -0.02, 38.89], [-7.13, 5.04, 39.04], [-5.54, 4.49, 36.53], [-1.57, 0.55, 36.53], [-14.29, -0.01, 34.03], [-7.04, 5.02, 34.04], [-5.56, 4.48, 31.55], [-1.8, 0.48, 31.75], [-10.32, 1.1, 41.4], [-6.35, -2.84, 41.13], [-9.52, 3.36, 38.89], [-11.91, 1.67, 39.04], [-10.31, 1.11, 36.53], [-6.34, -2.82, 36.53], [-9.52, 3.36, 34.24], [-7.25, -5.04, 34.04], [-10.24, 1.28, 31.88], [-6.48, -2.81, 31.99]], "largest_force_eV_per_A": 0.015}, "notes_on_the_results": {"warnings": ["r²SCAN all but closes Sc₂Te₃'s gap, so its edges are less sure.", "The Fermi level has reached r²SCAN's own conduction band, whose carriers hold it back, so the barriers are less sure. The edges are read just behind the relaxed atoms."]}, "run_times": ["structure search with the learned potential PET-MAD and D3 (140 atoms): 146 s on 16 vCPUs (AMD EPYC).", "r²SCAN+rVV10 potentials and edges of a bulk crystal in our DFT code (20 atoms): 26 s on 16 vCPUs (Intel Xeon).", "HSE06 band edges of a bulk crystal in our DFT code (20 atoms): 36 s on 60 vCPUs (AMD EPYC).", "r²SCAN+rVV10 relaxation of a slab in our DFT code, 2 runs (60 to 140 atoms): 157 to 4,078 s each on 16 vCPUs (AMD EPYC, Intel Xeon).", "r²SCAN+rVV10 single point of a slab in our DFT code (140 atoms): 994 s on 60 vCPUs (AMD EPYC).", "r²SCAN+rVV10 relaxation of a slab in our DFT code (80 atoms): 76 s on 16 vCPUs (AMD EPYC).", "r²SCAN+rVV10 single point of a slab in our DFT code (80 atoms): 100 s on 16 vCPUs (AMD EPYC).", "r²SCAN+rVV10 single point of a slab in our DFT code (60 atoms): 362 s on 16 vCPUs (Intel Xeon)."]}